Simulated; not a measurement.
{"material": "amorphous Si₈₀Al₂₀ oxynitride with 10% N", "family": "silicate, aluminate and oxynitride glasses", "design": {"Al": 20, "Mg": 0, "Sr": 0, "La": 0, "Y": 0, "Sc": 0, "Ta": 0, "Ti": 0, "nitrogen": 10}, "nominal_atomic_percent": {"Si": 28.48, "Al": 7.12, "O": 57.97, "N": 6.44}, "method": "One small cell of this glass, which a learned potential quenched from the melt. r²SCAN in the DFT code relaxed the atoms without spin, in a cell whose volume the potential had set, and HSE06 was run on the result. A gap lies between a cell's highest filled and lowest empty levels at Γ, so tail and defect states count. The formation energy is from the elements' crystals and O₂ and N₂ molecules, with no correction. The quench is many orders of magnitude faster than any real melt's, and the glass has no hydrogen or pores, so a deposited film may be denser or lighter. This composition may crystallise, unmix or lose nitrogen when it is really melted.", "check_against_measurements": "None of these values has been checked against measurements.", "atoms_in_the_cell": {"Al": 5, "N": 5, "O": 46, "Si": 23}, "shows_crystalline_order": false, "formation_energy_ev_per_atom": -2.729, "r2scan_gap_ev": 4.552, "hse06_gap_ev": 5.544, "relaxation": {"converged": true, "steps": 6, "energy_change_ev": -0.071, "largest_force_left_ev_per_angstrom": 0.015}, "structure_from_the_learned_potential": {"cubic_cell_side_angstrom": 10.373, "positions_angstrom": {"Al": [[3.425, 3.598, 7.503], [5.737, 7.03, 3.595], [5.806, 6.437, 10.349], [2.85, 4.25, 5.028], [1.433, 7.678, 1.107]], "N": [[2.895, 3.882, 3.261], [1.933, 8.43, 5.189], [9.073, 8.731, 8.437], [4.054, 7.651, 3.533], [10.043, 8.353, 1.053]], "O": [[5.509, 7.866, 9.396], [8.235, 3.521, 8.222], [0.634, 9.757, 3.243], [9.652, 2.578, 6.151], [4.083, 1.704, 1.882], [9.287, 4.218, 0.154], [8.386, 0.015, 0.124], [8.576, 9.412, 5.78], [8.012, 4.266, 2.461], [4.291, 5.696, 0.076], [6.761, 1.358, 1.84], [9.258, 2.067, 1.684], [1.924, 9.672, 7.597], [3.802, 7.857, 7.255], [4.417, 4.158, 6.038], [1.729, 6.449, 2.686], [9.365, 7.803, 3.725], [0.23, 4.215, 2.497], [5.117, 9.678, 1.98], [4.595, 10.118, 8.048], [6.558, 8.876, 7.271], [9.006, 6.966, 6.243], [2.655, 8.813, 1.519], [5.382, 0.936, 10.146], [5.372, 3.891, 1.901], [1.861, 6.773, 10.096], [0.899, 1.626, 7.894], [4.426, 2.355, 8.072], [9.4, 5.918, 8.56], [6.291, 6.361, 1.959], [8.53, 10.054, 2.67], [6.091, 5.032, 4.147], [3.144, 10.245, 3.696], [1.241, 0.882, 5.319], [7.956, 0.932, 7.427], [0.984, 7.296, 7.465], [7.087, 5.431, 9.773], [2.448, 5.89, 5.17], [2.036, 3.213, 6.241], [5.101, 2.625, 4.139], [2.142, 4.463, 0.769], [0.516, 10.221, 9.794], [6.945, 7.633, 4.589], [2.747, 4.723, 8.556], [2.814, 0.916, 9.532], [7.015, 3.089, 5.958]], "Si": [[3.737, 9.118, 2.648], [9.561, 9.322, 10.039], [9.737, 7.246, 7.691], [8.245, 0.808, 1.549], [1.755, 4.731, 2.296], [2.787, 5.455, 9.985], [6.524, 4.805, 2.504], [5.328, 0.799, 1.363], [8.455, 4.793, 9.244], [9.318, 3.683, 1.66], [1.543, 0.381, 8.711], [2.547, 7.128, 4.172], [5.113, 8.596, 8.021], [9.727, 8.959, 2.635], [1.709, 9.97, 4.424], [2.206, 8.229, 6.908], [0.813, 2.059, 6.346], [4.271, 3.023, 2.759], [5.755, 3.687, 5.171], [4.327, 1.03, 8.948], [8.436, 7.941, 5.063], [8.21, 2.498, 6.967], [8.005, 9.643, 7.306]]}}, "structure_relaxed_by_dft": {"cubic_cell_side_angstrom": 10.373, "positions_angstrom": {"Al": [[3.419, 3.591, 7.532], [5.737, 7.025, 3.63], [5.795, 6.445, 10.308], [2.846, 4.242, 5.033], [1.431, 7.708, 1.083]], "N": [[2.883, 3.886, 3.264], [1.91, 8.418, 5.166], [9.068, 8.728, 8.432], [4.056, 7.652, 3.547], [10.04, 8.362, 1.057]], "O": [[5.505, 7.885, 9.382], [8.248, 3.531, 8.225], [0.62, 9.758, 3.229], [9.647, 2.556, 6.153], [4.091, 1.704, 1.886], [9.32, 4.208, 0.147], [8.421, 0.045, 0.12], [8.591, 9.42, 5.787], [7.996, 4.266, 2.426], [4.286, 5.7, 0.064], [6.768, 1.369, 1.818], [9.267, 2.071, 1.7], [1.942, 9.669, 7.566], [3.802, 7.843, 7.245], [4.411, 4.16, 6.049], [1.739, 6.446, 2.697], [9.357, 7.818, 3.738], [0.225, 4.226, 2.506], [5.124, 9.685, 1.997], [4.583, 10.124, 8.012], [6.558, 8.869, 7.249], [9.005, 6.964, 6.255], [2.665, 8.807, 1.532], [5.379, 0.89, 10.143], [5.358, 3.899, 1.9], [1.866, 6.799, 10.081], [0.907, 1.608, 7.895], [4.437, 2.362, 8.093], [9.415, 5.931, 8.583], [6.273, 6.365, 1.989], [8.511, 10.05, 2.662], [6.091, 5.025, 4.149], [3.133, 10.247, 3.695], [1.233, 0.874, 5.312], [7.935, 0.933, 7.442], [0.991, 7.299, 7.463], [7.098, 5.43, 9.787], [2.483, 5.89, 5.181], [2.033, 3.201, 6.241], [5.097, 2.633, 4.141], [2.129, 4.488, 0.763], [0.543, 10.169, 9.784], [6.942, 7.634, 4.631], [2.722, 4.736, 8.547], [2.821, 0.9, 9.528], [7.004, 3.093, 5.982]], "Si": [[3.744, 9.12, 2.66], [9.559, 9.318, 10.035], [9.745, 7.241, 7.694], [8.256, 0.815, 1.55], [1.752, 4.743, 2.292], [2.777, 5.475, 9.976], [6.516, 4.816, 2.491], [5.332, 0.796, 1.363], [8.475, 4.798, 9.256], [9.321, 3.686, 1.661], [1.554, 0.357, 8.705], [2.549, 7.117, 4.17], [5.109, 8.604, 8.001], [9.71, 8.96, 2.635], [1.696, 9.965, 4.409], [2.21, 8.224, 6.887], [0.809, 2.035, 6.351], [4.267, 3.03, 2.759], [5.747, 3.686, 5.182], [4.326, 1.014, 8.94], [8.446, 7.946, 5.08], [8.211, 2.494, 6.984], [7.999, 9.64, 7.301]]}}, "run_times": ["a learned potential's quench at 7 K/ps in LAMMPS, 4 melts to a run, 4 runs (399 atoms): 3,912 to 4,726 s each on 4 vCPUs (AMD EPYC).", "a learned potential's quench of 6 small cells in LAMMPS (79 atoms): 247 s on 4 vCPUs (AMD EPYC).", "r²SCAN relaxation, 6 runs (79 to 81 atoms): 22 to 45 s each on 16 vCPUs (AMD EPYC, Intel Xeon).", "r²SCAN single point, 6 runs (79 to 81 atoms): 5 to 18 s each on 16 vCPUs (AMD EPYC, Intel Xeon).", "HSE06 single point, 6 runs (79 to 81 atoms): 12 to 35 s each on 16 vCPUs (AMD EPYC, Intel Xeon)."]}